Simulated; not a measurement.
{"series": "Hf at the grain boundaries of Mo (bcc)", "what_changes": "the boundary", "about": "These values are gathered from the members' own records, and the series may have further members that aren't given here. A pair of members is compared in the methods that have both. The methods disagree on it if two put it in opposite orders, each by more than any stated margin, and it's otherwise too close to tell if one is within that margin. Signs are counted likewise. A percentage is null where the mean size is within the margin. Agreement between methods doesn't show that they're right.", "quantities": [{"quantity": "segregation energy, in eV: the guest's lowest form at the boundary less its lowest in the bulk, so negative where it's bound", "methods_and_checks": ["r²SCAN relaxations, from a learned potential's search, with the other methods as single points on those structures, scaled to their own lattices. They're at 0 K, with one guest in a small periodic cell. In our tests on 14 cases in metals, twice the area moved the lowest segregation energy by 0.04 eV on average (6% of the mean size, and at most 0.20 eV), and the change in the work of separation by 0.05 eV on average (5% of the mean size, and at most 0.39 eV). Harder searches on other potentials found a form over 0.05 eV lower, in the bulk or at the boundary, in none of 40 random cases, and on the faces in 1 of 40. This sort missed its lab check, of segregation energies in metals. Differences between guests' enthalpies in one metal were off by 0.43 eV, or 139% of their measured size. The median of three of our higher-energy boundaries stood for a polycrystal. Ours is the lowest site's energy at 0 K, while a measurement is made hot, and averages over many sites."], "members": [{"member": "Σ3 (112)[1-10] symmetric tilt boundary", "r²SCAN": -0.04, "PBEsol": -0.01, "RPBE": -0.04}, {"member": "Σ3 (110) twist boundary", "r²SCAN": 0.04, "PBEsol": 0.06, "RPBE": 0.04}, {"member": "Σ5 (310)[001] symmetric tilt boundary", "r²SCAN": -0.3, "PBEsol": -0.31, "RPBE": -0.31}, {"member": "Σ13 (431)[-111] symmetric tilt boundary", "r²SCAN": -0.74, "PBEsol": -0.7, "RPBE": -0.71}, {"member": "Σ11 (332)[1-10] symmetric tilt boundary", "r²SCAN": -0.61, "PBEsol": -0.57, "RPBE": -0.59}, {"member": "Σ13 (510)[001] symmetric tilt boundary", "r²SCAN": -1.05, "PBEsol": -1.02, "RPBE": -1.04}, {"member": "Σ7 (321)[-111] symmetric tilt boundary", "r²SCAN": -0.72, "PBEsol": -0.71, "RPBE": -0.71}, {"member": "Σ3 (111)[1-10] symmetric tilt boundary", "r²SCAN": -0.39, "PBEsol": -0.33, "RPBE": -0.35}, {"member": "Σ17 (530)[001] symmetric tilt boundary", "r²SCAN": -0.52, "PBEsol": -0.46, "RPBE": -0.5}, {"member": "Σ9 (114)[1-10] symmetric tilt boundary", "r²SCAN": -1.27, "PBEsol": -1.21, "RPBE": -1.23}, {"member": "Σ19 (116)[1-10] symmetric tilt boundary", "r²SCAN": -1.11, "PBEsol": -1.16, "RPBE": -1.14}, {"member": "Σ5 (210)[001] symmetric tilt boundary", "r²SCAN": -0.57, "PBEsol": -0.51, "RPBE": -0.55}, {"member": "Σ9 (221)[1-10] symmetric tilt boundary", "r²SCAN": -1.23, "PBEsol": -1.14, "RPBE": -1.17}, {"member": "Σ5 (001) twist boundary", "r²SCAN": -0.47, "PBEsol": -0.39, "RPBE": -0.44}], "agreement": {"margin": 0.05, "all methods": {"on_each_member's_sign": {"agree": 12, "disagree": 0, "too_close_to_tell": 2}, "on_each_pair's_order": {"agree": 83, "disagree": 0, "too_close_to_tell": 8}}, "PBEsol against r²SCAN": {"on_each_member's_sign": {"agree": 12, "disagree": 0, "too_close_to_tell": 2}, "on_each_pair's_order": {"agree": 83, "disagree": 0, "too_close_to_tell": 8}, "mean_difference": 0.0371, "mean_absolute_difference_as_percent_of_the_mean_size": 7.1, "mean_absolute_difference_in_changes_between_members_as_percent_of_their_mean_size": 8.6}, "RPBE against r²SCAN": {"on_each_member's_sign": {"agree": 12, "disagree": 0, "too_close_to_tell": 2}, "on_each_pair's_order": {"agree": 84, "disagree": 0, "too_close_to_tell": 7}, "mean_difference": 0.0171, "mean_absolute_difference_as_percent_of_the_mean_size": 3.5, "mean_absolute_difference_in_changes_between_members_as_percent_of_their_mean_size": 5.5}}}, {"quantity": "change in the ideal work of separation, in eV for each guest, when the boundary is parted into two free faces, with the guest in its lowest form on or just under either face", "methods_and_checks": ["r²SCAN relaxations, from a learned potential's search, with the other methods as single points on those structures, scaled to their own lattices. They're at 0 K, with one guest in a small periodic cell. In our tests on 14 cases in metals, twice the area moved the lowest segregation energy by 0.04 eV on average (6% of the mean size, and at most 0.20 eV), and the change in the work of separation by 0.05 eV on average (5% of the mean size, and at most 0.39 eV). Harder searches on other potentials found a form over 0.05 eV lower, in the bulk or at the boundary, in none of 40 random cases, and on the faces in 1 of 40. This sort passed its lab check, of the sign of a guest's effect on cohesion in metals. Most of those measurements are loose, and the size of the change is unchecked."], "members": [{"member": "Σ3 (112)[1-10] symmetric tilt boundary", "r²SCAN": -0.51, "PBEsol": -0.62, "RPBE": -0.5}, {"member": "Σ3 (110) twist boundary", "r²SCAN": -0.72, "PBEsol": -0.77, "RPBE": -0.69}, {"member": "Σ5 (310)[001] symmetric tilt boundary", "r²SCAN": -0.56, "PBEsol": -0.61, "RPBE": -0.51}, {"member": "Σ13 (431)[-111] symmetric tilt boundary", "r²SCAN": 0.08, "PBEsol": 0.01, "RPBE": 0.08}, {"member": "Σ11 (332)[1-10] symmetric tilt boundary", "r²SCAN": -0.09, "PBEsol": -0.21, "RPBE": -0.08}, {"member": "Σ13 (510)[001] symmetric tilt boundary", "r²SCAN": 0.19, "PBEsol": 0.14, "RPBE": 0.23}, {"member": "Σ7 (321)[-111] symmetric tilt boundary", "r²SCAN": 0.13, "PBEsol": 0.05, "RPBE": 0.15}, {"member": "Σ3 (111)[1-10] symmetric tilt boundary", "r²SCAN": -0.19, "PBEsol": -0.32, "RPBE": -0.22}, {"member": "Σ17 (530)[001] symmetric tilt boundary", "r²SCAN": -0.3, "PBEsol": -0.41, "RPBE": -0.29}, {"member": "Σ9 (114)[1-10] symmetric tilt boundary", "r²SCAN": 0.47, "PBEsol": 0.37, "RPBE": 0.46}, {"member": "Σ19 (116)[1-10] symmetric tilt boundary", "r²SCAN": 0.29, "PBEsol": 0.29, "RPBE": 0.36}, {"member": "Σ5 (210)[001] symmetric tilt boundary", "r²SCAN": -0.26, "PBEsol": -0.39, "RPBE": -0.24}, {"member": "Σ9 (221)[1-10] symmetric tilt boundary", "r²SCAN": 0.47, "PBEsol": 0.35, "RPBE": 0.44}, {"member": "Σ5 (001) twist boundary", "note": "The host's moves on the faces count from a stored cell, which moves by up to 0.5 Å with no guest.", "r²SCAN": -0.33, "PBEsol": -0.4, "RPBE": -0.32}], "agreement": {"margin": 0.05, "all methods": {"on_each_member's_sign": {"agree": 12, "disagree": 0, "too_close_to_tell": 2}, "on_each_pair's_order": {"agree": 84, "disagree": 0, "too_close_to_tell": 7}}, "PBEsol against r²SCAN": {"on_each_member's_sign": {"agree": 12, "disagree": 0, "too_close_to_tell": 2}, "on_each_pair's_order": {"agree": 85, "disagree": 0, "too_close_to_tell": 6}, "mean_difference": -0.085, "mean_absolute_difference_as_percent_of_the_mean_size": 25.9, "mean_absolute_difference_in_changes_between_members_as_percent_of_their_mean_size": 9.9}, "RPBE against r²SCAN": {"on_each_member's_sign": {"agree": 14, "disagree": 0}, "on_each_pair's_order": {"agree": 85, "disagree": 0, "too_close_to_tell": 6}, "mean_difference": 0.0143, "mean_absolute_difference_as_percent_of_the_mean_size": 7.4, "mean_absolute_difference_in_changes_between_members_as_percent_of_their_mean_size": 7.1}}}]}